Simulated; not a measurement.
{"material": "R-3m NiBr₂(0001) on P-6m2 InSe(0001)", "family": "junctions of semiconductors and insulators", "design": {"substrate": "InSe P-6m2", "film": "NiBr2", "fit": 1}, "method": "One abrupt interface between two stoichiometric slabs in vacuum, at 0 K, with the film strained to the substrate. Indices are on the axes of each space group's standard setting. Each crystal was relaxed beforehand in r²SCAN+rVV10 in VASP. The learned potential PET-MAD ranked its faces and endings, and with D3 chose the arrangement, and but for magnetic metals and some other magnets set the film's thinning and inner displacements and each slab's far face, which DFT holds as they are. r²SCAN+rVV10 in our DFT code (PAW, 480 eV, dipole correction) relaxed up to 6 Å on each side of the interface, and the same atoms of each slab alone, for up to three pairs of endings. The values are those of the pair with the highest work of separation less the cost of its two cuts, which is the potential's less what the bare slabs gain in DFT. Band edges are those of the unstrained bulk crystals in HSE06, plus any spin–orbit shift from r²SCAN in VASP, lined up by the atoms' potentials in each slab's middle, and followed to the interface along any field there.", "check_against_measurements": {"summary": "The valence offsets were compared with published measurements on 103 pairs, whatever face was measured, and the conduction offsets on 40, many of them derived from measured gaps. They were 0.91 and 0.93 eV off (root mean square). Half of the valence offsets were within 0.38 eV, but 19 missed by over 1 eV, and the worst by 3.9 eV. Sorted afterwards, those with a face that is said to be made neutral by a partly filled plane, or with a warning of a field, did no better than predicting no change, and those with a gap of over 6 eV were about 1.2 eV off. The work and the dipole are unchecked. About a fifth of the library was added after this comparison: most of its magnets, ordered alloys and semimetals, every crystal of over 24 atoms, and those with Pr, Nd or a noble gas.", "properties": {"valence offset": {"bar": "missed, with a mean error in a change of 0.92 eV, against a bar of 0.35 and 1.76 for predicting no change", "least_change_taken_as_resolved": "0.95 eV"}, "conduction offset": {"bar": "missed, with a mean error in a change of 0.70 eV, against a bar of 0.35 and 1.42 for predicting no change", "least_change_taken_as_resolved": "0.95 eV"}}}, "known_limit": "Our DFT code often warns that a k-mesh, which is shifted off Γ, lacks the crystal's symmetry. For 107 bulk crystals with that warning, the HSE06 gaps were within 0.1 eV of VASP's. Its effect on the slabs is untested.", "warnings": ["HSE06 can miss a magnet's gap by over 1 eV. It makes those of iron(III)'s and chromium(III)'s oxides too wide, and those of manganese(II)'s compounds too narrow.", "Nothing tests how far the two crystals would react in time, or whether this interface could be grown. Other faces, endings or oxygen contents can give very different values."], "substrate": {"formula": "InSe", "space_group": "P-6m2", "lattice_lengths_A": [4.026, 4.026, 16.891], "face": "(0001)", "cells_in_the_ending": 1, "outer_planes_before_relaxing": "Se, In at 1.3 Å", "on_the_relaxed_bare_face": "each element's outermost atom lies at a depth of 0.0 Å for Se and 1.3 Å for In", "hse06_gap_eV": 1.1, "r2scan_rvv10_gap_without_spin_orbit_coupling_eV": 0.79, "spin_orbit_coupling_included": true, "bare_ionisation_energy_eV": 5.66, "bare_electron_affinity_eV": 4.56}, "film": {"formula": "NiBr2", "space_group": "R-3m", "lattice_lengths_A": [3.643, 3.643, 18.213], "face": "(0001)", "cells_in_the_ending": 1, "outer_planes_before_relaxing": "Br, Ni at 1.4 Å, Br at 2.8 Å", "on_the_relaxed_bare_face": "each element's outermost atom lies at a depth of 0.0 Å for Br and 1.5 Å for Ni", "note": "The lattice lengths are the unstrained crystal's, and the bare levels the strained film's.", "hse06_gap_eV": 3.28, "r2scan_rvv10_gap_without_spin_orbit_coupling_eV": 1.82, "spin_orbit_coupling_included": true, "bare_ionisation_energy_eV": 7.02, "bare_electron_affinity_eV": 3.74}, "fit": "4 cells of NiBr₂(0001) on 3 of InSe(0001), with [2-1-10] along [1-100], in 42.1 Å² and 84 atoms; the film is strained by −4.3% and −4.3% in the plane and +4.7% along its normal", "values": {"valence_offset_eV": -1.44, "conduction_offset_eV": 0.74, "work_of_separation_J_per_m2": 0.21, "shortest_distance_across_A": 3.66, "interface_dipole_eV": -0.08, "alignment": "straddling (type I), with the lower conduction edge in InSe and the higher valence edge in InSe"}, "standard_errors": {}, "definitions": {"valence_offset_eV": "The film's valence edge less the substrate's.", "conduction_offset_eV": "The film's conduction edge less the substrate's.", "work_of_separation_J_per_m2": "The energy to part the interface into two relaxed slabs, with the film still strained.", "shortest_distance_across_A": "The shortest distance between an atom of the substrate and one of the film.", "interface_dipole_eV": "How far joining raises the film's levels against the substrate's, from where a common vacuum level puts them."}, "search": ["the learned potential PET-MAD, with D3's dispersion, relaxed 32 placings, and has a work of separation of 0.23 J/m² for this one", "InSe ends, before relaxing and in one cell of its face, in Se, In at 1.3 Å", "NiBr₂ ends, before relaxing and in one cell of its face, in Br, Ni at 1.4 Å, Br at 2.8 Å", "the potential has no spin, and was given Mg in place of Ni", "in the search, magnetic NiBr₂ kept its bulk's structure throughout"], "other_endings": [], "bonding": "shortest distance across 3.66 Å (Br–Se, the film's atom first); contacts within 1.17 times their covalent radii and 0.7 Å of both atoms' shortest: none", "magnetism": ["bulk NiBr₂ is antiferromagnetic, with 1.5 µB on Ni, which came lowest from 4 collinear starts in VASP's r²SCAN before it was relaxed, by 5 meV for each magnetic atom; longer and non-collinear orders weren't tried, and the real crystal's may differ", "in our DFT code's spheres, which differ from VASP's, its magnetic atoms nearest the interface have 1.5 µB on Ni, against 1.5 µB on Ni at the bare face; inside the slab they have 1.5 µB on Ni", "NiBr₂'s cells are counted as magnetic ones, and its slab's moments needn't cancel", "NiBr₂'s spin–orbit shifts are for one arbitrary direction of its spins", "with spins started as in the bulk, the joined cell has 8.0 µB, and its parts 8.0"], "moments_of_the_structures_atoms_bohr_magnetons": [-0.0, 0.0, 0.0, -0.0, 0.0, 0.0, 0.0, 0.0, 0.0, 0.0, 0.0, 0.0, 0.0, 0.0, 0.0, 0.0, -0.0, 0.0, 0.0, -0.0, -0.0, 0.0, 0.0, 0.0, 0.0, 0.0, 0.0, 0.0, 0.0, 0.0, 0.0, 0.0, -0.0, 0.0, 0.0, 0.0, 0.0, 0.0, 0.0, -0.0, 0.0, 0.0, 0.0, 0.0, 0.0, 0.0, 0.0, 0.0, 0.18, 1.51, 0.18, -0.18, -1.51, -0.18, 0.18, 1.51, 0.18, 0.18, 1.51, 0.18, -0.18, -1.51, -0.18, 0.18, 1.51, 0.18, 0.18, 1.51, 0.18, -0.18, -1.51, -0.18, 0.18, 1.51, 0.18, 0.18, 1.51, 0.18, -0.18, -1.51, -0.18, 0.18, 1.51, 0.18], "structure": {"cell_A": [[0.0, 6.973, 0.0], [-6.039, -3.487, 0.0], [0.0, 0.0, 64.0]], "symbols": "Se In In Se Se In In Se Se In In Se Se In In Se Se In In Se Se In In Se Se In In Se Se In In Se Se In In Se Se In In Se Se In In Se Se In In Se Br Ni Br Br Ni Br Br Ni Br Br Ni Br Br Ni Br Br Ni Br Br Ni Br Br Ni Br Br Ni Br Br Ni Br Br Ni Br Br Ni Br", "substrate_atoms": 48, "positions_from_the_learned_potential_A": [[-4.02, 0.01, 7.08], [-4.02, 2.33, 8.35], [-4.03, 2.32, 11.14], [-4.03, -0.0, 12.4], [-2.01, 1.16, 15.53], [-4.03, -0.0, 16.79], [-4.03, -0.0, 19.58], [-2.01, 1.16, 20.85], [-4.03, -0.0, 23.97], [-4.03, 2.32, 25.24], [-4.03, 2.32, 28.03], [-4.03, -0.0, 29.3], [-2.01, 1.16, 32.42], [-4.03, 0.0, 33.69], [-4.04, -0.0, 36.48], [-2.01, 1.15, 37.74], [-6.03, -3.48, 7.08], [-6.03, -1.16, 8.35], [0.0, 2.32, 11.14], [0.0, 0.0, 12.4], [-4.03, -2.32, 15.53], [0.0, 0.0, 16.79], [0.0, 0.0, 19.58], [-4.03, -2.32, 20.85], [0.0, 0.0, 23.97], [0.0, 2.32, 25.24], [0.0, 2.32, 28.03], [0.0, 0.0, 29.3], [-4.03, -2.32, 32.42], [-6.04, 3.49, 33.68], [-0.01, 6.96, 36.47], [-4.04, -2.33, 37.74], [-2.01, 3.49, 7.08], [-2.01, -1.16, 8.35], [-2.01, 5.81, 11.14], [-2.01, 3.49, 12.4], [0.0, 4.65, 15.53], [-2.01, 3.49, 16.79], [-2.01, 3.49, 19.58], [0.0, 4.65, 20.85], [-2.01, 3.49, 23.97], [-2.01, 5.81, 25.24], [-2.01, 5.81, 28.03], [-2.01, 3.49, 29.3], [0.0, 4.65, 32.42], [-2.01, 3.49, 33.69], [-2.02, 3.48, 36.49], [-0.01, 4.64, 37.76], [-5.11, 0.95, 56.92], [-3.09, 0.95, 55.44], [-4.1, 2.69, 53.95], [-3.09, 0.95, 50.57], [-4.1, 2.69, 49.08], [-5.11, 0.95, 47.59], [-4.1, 2.69, 44.21], [-5.11, 0.95, 42.72], [-3.09, 0.95, 41.24], [-5.11, -2.54, 56.92], [-3.09, 4.43, 55.44], [-4.1, -0.8, 53.95], [-3.09, 4.43, 50.57], [-4.1, -0.8, 49.08], [-5.11, -2.54, 47.59], [-4.1, -0.8, 44.21], [-5.11, -2.54, 42.72], [-3.09, 4.43, 41.24], [-2.09, 2.69, 56.92], [-0.07, 2.69, 55.44], [-1.08, 4.43, 53.95], [-0.07, 2.69, 50.57], [-1.08, 4.43, 49.08], [-2.09, 2.69, 47.59], [-1.08, 4.43, 44.21], [-2.09, 2.69, 42.72], [-0.07, 2.69, 41.24], [-2.09, -0.8, 56.92], [-0.07, 6.18, 55.44], [-1.08, 0.95, 53.95], [-0.07, 6.18, 50.57], [-1.08, 0.95, 49.08], [-2.09, -0.8, 47.59], [-1.08, 0.95, 44.21], [-2.09, -0.8, 42.72], [-0.07, 6.18, 41.24]], "relaxed_positions_A": [[-4.02, 0.01, 7.08], [-4.02, 2.33, 8.35], [-4.03, 2.32, 11.14], [-4.03, 0.0, 12.4], [-2.01, 1.16, 15.53], [-4.03, 0.0, 16.79], [-4.03, 0.0, 19.58], [-2.01, 1.16, 20.85], [-4.03, 0.0, 23.97], [-4.03, 2.32, 25.24], [-4.03, 2.32, 28.03], [-4.03, 0.0, 29.3], [-2.01, 1.16, 32.42], [-4.03, 0.0, 33.68], [-4.04, -0.0, 36.48], [-2.01, 1.16, 37.73], [-6.03, -3.48, 7.08], [-6.03, -1.16, 8.35], [0.0, 2.32, 11.14], [0.0, 0.0, 12.4], [-4.03, -2.32, 15.53], [0.0, 0.0, 16.79], [0.0, 0.0, 19.58], [-4.03, -2.32, 20.85], [0.0, 0.0, 23.97], [0.0, 2.32, 25.24], [0.0, 2.32, 28.03], [0.0, 0.0, 29.3], [-4.03, -2.32, 32.42], [-6.04, 3.48, 33.68], [-0.01, 6.96, 36.47], [-4.04, -2.33, 37.73], [-2.01, 3.49, 7.08], [-2.01, -1.16, 8.35], [-2.01, 5.81, 11.14], [-2.01, 3.49, 12.4], [0.0, 4.65, 15.53], [-2.01, 3.49, 16.79], [-2.01, 3.49, 19.58], [0.0, 4.65, 20.85], [-2.01, 3.49, 23.97], [-2.01, 5.81, 25.24], [-2.01, 5.81, 28.03], [-2.01, 3.49, 29.3], [0.0, 4.65, 32.42], [-2.01, 3.49, 33.69], [-2.02, 3.48, 36.48], [-0.01, 4.64, 37.75], [-5.11, 0.95, 56.88], [-3.09, 0.95, 55.4], [-4.1, 2.69, 53.91], [-3.09, 0.95, 50.53], [-4.1, 2.69, 49.04], [-5.11, 0.95, 47.56], [-4.1, 2.69, 44.21], [-5.11, 0.95, 42.72], [-3.1, 0.94, 41.25], [-5.11, -2.54, 56.88], [-3.09, 4.43, 55.4], [-4.1, -0.8, 53.91], [-3.09, 4.43, 50.53], [-4.1, -0.8, 49.04], [-5.11, -2.54, 47.56], [-4.1, -0.8, 44.21], [-5.1, -2.54, 42.73], [-3.08, 4.43, 41.25], [-2.09, 2.69, 56.88], [-0.07, 2.69, 55.4], [-1.08, 4.43, 53.91], [-0.07, 2.69, 50.53], [-1.08, 4.43, 49.04], [-2.09, 2.69, 47.56], [-1.08, 4.43, 44.21], [-2.08, 2.69, 42.73], [-0.07, 2.69, 41.24], [-2.09, -0.8, 56.88], [-0.07, 6.18, 55.4], [-1.08, 0.95, 53.91], [-0.07, 6.18, 50.53], [-1.08, 0.95, 49.04], [-2.09, -0.8, 47.56], [-1.08, 0.95, 44.21], [-2.08, -0.8, 42.73], [-0.07, 6.18, 41.24]], "largest_force_eV_per_A": 0.052}, "run_times": ["structure search with the learned potential PET-MAD and D3 (84 atoms): 112 s on 16 vCPUs (AMD EPYC).", "r²SCAN+rVV10 potentials and edges of a bulk crystal in our DFT code, 2 runs (6 to 8 atoms): 7 to 11 s each on 16 vCPUs (AMD EPYC, Intel Xeon).", "HSE06 band edges of a bulk crystal in our DFT code, 2 runs (6 to 8 atoms): 10 to 20 s each on 16 vCPUs (AMD EPYC, Intel Xeon).", "r²SCAN+rVV10 relaxation of a slab in our DFT code, 3 runs (36 to 84 atoms): 48 to 1,181 s each on 16 vCPUs (AMD EPYC, Intel Xeon).", "r²SCAN+rVV10 single point of a slab in our DFT code, 3 runs (36 to 84 atoms): 25 to 544 s each on 16 vCPUs (AMD EPYC, Intel Xeon)."]}